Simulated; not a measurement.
{"material": "amorphous Ge₁₅Se₆₃.₈S₂₁.₂", "family": "chalcogenide glasses", "design": {"Ge": 15, "As": 0, "Sb": 0, "Si": 0, "Ga": 0, "chalcogens": {"Se": 75, "S": 25}}, "nominal_atomic_percent": {"Ge": 15, "Se": 63.75, "S": 21.25}, "method": "One small cell of this glass, which a learned potential quenched from the melt. r²SCAN-D3 in the DFT code relaxed the atoms without spin, in a cell whose volume the potential had set, and HSE06 was run on the result. A gap lies between a cell's highest filled and lowest empty levels at Γ. The gap without tail states leaves about four orbitals per hundred atoms out of each band. The formation energy is from the elements' crystals, with no correction. The quench is many orders of magnitude faster than any real melt's, and the glass has no hydrogen or pores, so a deposited film may be denser or lighter. This composition may crystallise or unmix when it is really melted. In tests r²SCAN-D3 lowered the potential's resting cells by 20 to 75 meV/atom, so the potential's structures are approximate.", "check_against_measurements": "None of these values has been checked against measurements.", "atoms_in_the_cell": {"Ge": 12, "S": 17, "Se": 51}, "shows_crystalline_order": false, "formation_energy_ev_per_atom": -0.065, "r2scan_gap_ev": 1.63, "r2scan_gap_without_tail_states_ev": 1.84, "hse06_gap_ev": 2.273, "hse06_gap_without_tail_states_ev": 2.492, "relaxation": {"converged": true, "steps": 32, "energy_change_ev": -4.66, "largest_force_left_ev_per_angstrom": 0.064}, "structure_from_the_learned_potential": {"cubic_cell_side_angstrom": 13.595, "positions_angstrom": {"Ge": [[3.647, 10.73, 12.478], [3.332, 8.526, 4.922], [1.778, 12.517, 10.059], [10.058, 11.941, 0.285], [6.461, 7.906, 6.863], [1.516, 5.62, 4.842], [1.911, 9.08, 10.07], [9.0, 6.63, 5.195], [4.321, 1.396, 9.956], [2.028, 7.858, 13.12], [11.295, 8.722, 0.705], [7.288, 11.327, 11.801]], "S": [[3.385, 6.389, 12.069], [2.961, 10.561, 4.029], [7.377, 8.169, 8.895], [10.51, 13.486, 7.871], [4.031, 9.61, 10.579], [3.856, 12.903, 9.343], [8.884, 12.842, 12.205], [1.933, 7.172, 8.88], [8.123, 9.281, 12.243], [7.267, 6.082, 13.4], [3.268, 9.356, 0.61], [7.794, 8.516, 5.188], [1.238, 7.793, 5.211], [0.528, 8.823, 11.798], [7.258, 4.922, 11.712], [11.531, 10.522, 13.023], [8.338, 5.154, 6.762]], "Se": [[11.357, 11.05, 5.483], [10.908, 5.104, 0.534], [5.894, 1.341, 6.826], [9.153, 1.624, 8.12], [6.126, 12.279, 4.442], [13.277, 8.543, 2.04], [0.083, 0.509, 9.563], [8.723, 5.634, 3.055], [2.549, 2.037, 2.433], [4.323, 2.687, 7.961], [0.809, 2.474, 6.129], [1.467, 4.574, 6.98], [8.709, 11.067, 2.037], [6.126, 3.142, 12.463], [2.798, 2.178, 11.601], [6.361, 8.045, 12.758], [8.433, 10.091, 8.635], [12.624, 11.412, 3.528], [11.234, 6.583, 9.225], [11.322, 4.514, 8.107], [11.238, 0.283, 1.085], [4.509, 0.029, 5.464], [3.536, 5.066, 3.715], [1.093, 2.582, 10.045], [0.798, 6.651, 1.171], [11.033, 8.228, 7.527], [6.534, 1.477, 10.853], [4.656, 1.421, 1.573], [5.972, 2.936, 2.796], [4.84, 10.932, 2.972], [1.334, 0.068, 2.022], [5.484, 12.063, 13.158], [9.477, 3.466, 3.619], [1.992, 5.634, 10.506], [13.317, 4.74, 3.496], [0.167, 13.408, 4.06], [11.321, 7.103, 5.48], [10.13, 13.043, 5.732], [4.552, 7.175, 3.39], [6.171, 5.546, 6.69], [9.442, 8.807, 2.204], [1.779, 12.195, 12.398], [10.316, 3.031, 9.631], [8.096, 2.089, 2.294], [4.388, 9.04, 7.0], [12.467, 3.109, 4.975], [6.881, 11.662, 9.455], [0.975, 10.747, 8.714], [10.868, 1.664, 12.805], [11.121, 6.952, 12.694], [12.328, 3.486, 13.176]]}}, "structure_relaxed_by_dft": {"cubic_cell_side_angstrom": 13.595, "positions_angstrom": {"Ge": [[3.847, 10.328, 12.489], [3.425, 8.363, 4.765], [1.723, 12.13, 10.107], [10.312, 11.884, 0.121], [6.594, 7.804, 6.73], [1.524, 5.484, 5.122], [2.261, 8.649, 9.941], [9.155, 6.869, 4.823], [3.935, 1.439, 10.269], [2.12, 7.417, 13.098], [11.429, 8.556, 0.608], [7.401, 11.083, 11.665]], "S": [[3.354, 5.774, 12.205], [3.091, 10.259, 3.636], [7.535, 8.231, 8.713], [9.209, 0.628, 7.881], [4.295, 9.3, 10.591], [3.515, 13.09, 9.209], [8.982, 12.628, 12.082], [2.816, 6.739, 8.904], [8.517, 9.157, 11.925], [7.98, 5.889, 11.503], [3.482, 8.834, 0.521], [7.789, 8.637, 5.044], [1.335, 7.707, 5.229], [0.789, 8.308, 11.565], [6.467, 4.964, 10.517], [11.774, 10.372, 12.938], [8.864, 5.432, 6.509]], "Se": [[12.28, 13.185, 6.367], [10.882, 4.973, 0.706], [5.342, 2.019, 6.945], [8.571, 2.611, 8.57], [4.302, 12.253, 6.192], [13.286, 8.178, 2.077], [13.289, 13.363, 10.109], [8.468, 5.815, 2.787], [2.551, 2.639, 2.403], [4.087, 3.128, 8.582], [0.258, 2.45, 6.443], [0.97, 4.565, 7.226], [9.477, 11.196, 2.214], [5.693, 3.547, 12.11], [2.146, 2.044, 11.75], [7.164, 7.594, 12.717], [8.333, 10.263, 8.429], [12.68, 12.221, 4.267], [12.001, 6.982, 8.934], [11.744, 4.687, 8.67], [11.363, 0.24, 0.945], [3.734, 0.88, 5.666], [3.856, 4.99, 4.864], [0.593, 1.932, 10.001], [0.757, 6.349, 1.1], [10.97, 8.359, 7.293], [6.037, 1.35, 11.388], [4.338, 1.682, 1.094], [6.13, 1.066, 2.473], [4.919, 11.386, 4.107], [0.87, 1.138, 1.838], [5.731, 11.522, 13.284], [8.848, 3.546, 3.506], [2.16, 5.267, 10.434], [0.061, 4.433, 3.524], [1.115, 12.955, 3.406], [11.422, 7.603, 5.13], [10.273, 0.86, 5.942], [4.436, 6.722, 3.398], [6.643, 5.431, 6.521], [9.429, 8.867, 1.883], [1.957, 11.752, 12.423], [10.124, 3.581, 10.042], [8.044, 2.251, 1.764], [4.476, 8.831, 6.855], [12.208, 3.258, 4.984], [6.707, 11.607, 9.438], [1.244, 10.318, 8.629], [11.116, 1.701, 12.605], [10.966, 6.741, 12.741], [12.442, 3.474, 13.247]]}}, "run_times": ["a learned potential's quench at 0.5 K/ps in LAMMPS, 4 melts to a run, 4 runs (400 atoms): 5,446 to 5,536 s each on 4 vCPUs (AMD EPYC).", "a learned potential's quench of 6 small cells in LAMMPS (80 atoms): 241 s on 4 vCPUs (AMD EPYC).", "r²SCAN-D3 relaxation, 6 runs (80 atoms): 220 to 1,213 s each on 16 vCPUs (AMD EPYC, Intel Xeon).", "r²SCAN-D3 single point, 6 runs (80 atoms): 9 to 20 s each on 16 vCPUs (AMD EPYC, Intel Xeon).", "HSE06 single point, 6 runs (80 atoms): 24 to 80 s each on 16 vCPUs (AMD EPYC, Intel Xeon)."]}